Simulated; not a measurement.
{"reaction": "Rh(C2H4)(acac) + N2H4 → Rh(C2H4)(acac)(NH2)2", "what": "Oxidative addition in the gas: the metal inserts into the N–NH2 bond of N2H4.", "abbreviations": {"acac": "acetylacetonate, C5H7O2"}, "about": "One reaction of two uncharged molecules in the gas. The first is a precursor for atomic layer or chemical vapour deposition, a fragment of one or the product of its earlier exchanges, and the other a co-reactant, etchant, by-product or radical that it may meet. Such reactions run where doses overlap, and are only analogues of those on a surface. The reaction was listed by rule, so the same pair may react faster in another way, and its molecules may never have been made. Each is taken as a monomer, though some, such as BH3 and many of Al's, dimerise. Formulas show which atoms are joined, and no multiple bonds.", "method": {"program": "PySCF 2.15.1, in Gaussian basis sets with density fitting. Elements beyond Kr have scalar-relativistic core potentials, and lighter ones no relativity.", "search": "The learned potential OrbMol-v2 searched each molecule's shapes, conformers and spins. It sought the path from random guesses with the bonds half made, and by drawing the free molecules together, and followed each saddle down on both sides. Isomers of one complex are taken to interconvert freely.", "structures": "The lowest few forms of each molecule and the lowest path's saddles were relaxed in ωB97X-D3(BJ), in def2-TZVP with def2-SVP on C and H. So were that path's intermediates, and the reactants' complex and the deepest one where the potential binds them by over 34 kJ/mol, in one whole spin. That functional also gave the harmonic vibrations (by finite differences), the dipoles, the Mayer bond orders and the Hirshfeld charges, whose free atoms are spherical, spin-restricted Hartree–Fock ones.", "energies": "Single points on those structures in def2-TZVPD, with no counterpoise correction. ωB97M-V is the main method, and each molecule has the spin that is lowest in it. Open shells are unrestricted, and so is a singlet saddle, pair's complex or molecule with a partly filled d shell, where ωB97X-D3(BJ) finds that lower. Those states were tested for stability only in that functional, from which the others start. The d⁰ molecules of Cr, Ru and Os were tested too, unless a doubt says otherwise, but are taken as open shells only where all four functionals prefer that by 8 kJ/mol or more, since exact exchange favours it. Other singlet molecules are restricted and untested. r²SCAN has no exact exchange, and usually puts barriers too low. Spin–orbit coupling is left out, but for the levels of free O, OH and halogen atoms, which are from separate first-order PBE0 runs in our DFT code.", "thermal_terms": "Ideal gases at 1 bar, of rigid rotors with unscaled harmonic vibrations, each in one conformer. The entropy of modes under about 100 cm⁻¹ is damped by Grimme's formula. All the methods share these terms.", "rates": "Transition-state theory from the free reactants over each saddle, with Eckart's tunnelling. That is in series with their meeting, as hard spheres 5 Å across, and with the products' parting, by detailed balance with such a meeting (or for a single product, with its falling apart at kT/h). They're forward rates, in the limit of high pressure, with any complex in a steady state. An error of 10 kJ/mol changes one eightfold at 300 °C. The shared entropies' error can be tenfold too, and isn't in the spread."}, "known_errors": ["Against measurements on small molecules, ωB97M-V missed three of our five marks. Its reaction enthalpies are off by 7 kJ/mol on average (8%) in 27 cases with no transition metal, which passed, and by 20 (24%) in 14 with one, which missed. Its 16 rates of abstraction are off threefold on average, which passed. Its 12 other rates are off twentyfold, and their changes between like cases by 106%, which missed. The worst are its only two of transition metals: Ti(NMe2)4 with NH3 is ten million times too slow, for no known reason, and Fe(CO)4 with H2, which changes spin, 20,000 times too fast. Its 20 activation energies are off by 7 kJ/mol (42%), which missed. In that order CCSD(T), which lacks that Ti case, is off by 6%, 16%, elevenfold, eightfold and 21%. Four more cases have no calculated rate. Nearly all the rates are of silanes and germanes, and none is of Mo, W, Ru, Rh or Ir, nor of an exchange between centres, a silylation, an addition to an oxo or a transfer of O.", "In 47 random cases with a rate, most of them small, a separate search from other random starts gave one over ten times higher in 1 (2%), by 300,000 times, and over ten times lower in 2.", "DFT refines only the potential's lowest saddle for a stage, unless that fails. "], "molecules": {"Rh(C2H4)(acac)": {"spin": "singlet", "other_spins_over_it_kJ_mol": {"triplet": {"ωB97M-V": 33.1, "PW6B95-D3(BJ)": 39.2, "PBE0-D3(BJ)": 32.6, "r²SCAN-D4": 37.9}}, "charges_e": ["Rh +0.33"], "dipole_D": 1.58, "symmetry_number": 1}, "N2H4": {"spin": "singlet", "reacting_bonds": ["N–N 1.42 Å, order 1.08"], "charges_e": ["N -0.23"], "dipole_D": 2.04, "symmetry_number": 2}, "Rh(C2H4)(acac)(NH2)2": {"spin": "singlet", "reacting_bonds": ["Rh–N 1.98 Å, order 1.05", "Rh–N 1.90 Å, order 1.07"], "charges_e": ["Rh +0.52"], "dipole_D": 2.22, "symmetry_number": 1}}, "the_parted_bond_in_the_product": "N–N 3.23 Å, order 0.09", "reaction_enthalpy_at_298_K_kJ_mol": {"ωB97M-V": -97.2, "PW6B95-D3(BJ)": -98.7, "PBE0-D3(BJ)": -101.0, "r²SCAN-D4": -153.8, "range": "56.6 kJ/mol, 50% of their mean size", "signs": "agree"}, "of_which_zero_point_kJ_mol": 0.9, "reaction_entropy_at_298_K_J_mol_K": -169.1, "ωB97M-V_reaction_free_energy_at_1_bar_kJ_mol": {"100 °C": -33.8, "200 °C": -17.0, "300 °C": -0.4, "400 °C": 15.8}, "paths": [{"whole_spin": "singlet", "tries": 208, "path": "The lowest found. A lower one may exist.", "stages": [{"saddle_between": "the reactants' complex and the product, by descents on the potential, whose saddle is like this one", "imaginary_mode_cm-1": "1268i", "enthalpy_over_the_free_reactants_at_298_K_kJ_mol": {"ωB97M-V": 52.9, "PW6B95-D3(BJ)": 43.5, "PBE0-D3(BJ)": 39.0, "r²SCAN-D4": -9.8, "range": "62.7 kJ/mol, 173% of their mean size", "signs": "differ"}, "of_which_zero_point_kJ_mol": -4.8, "entropy_at_298_K_J_mol_K": -170.2, "parting": ["N–N 1.90 Å, order 0.59"], "forming": ["Rh–N 1.98 Å, order 0.69", "Rh–N 2.24 Å, order 0.50"], "charge_on_the_first_reactants_atoms_e": -0.04, "spin_on_them": 0.42, "structure_Å": "Rh 0.00 0.00 0.00; C -1.07 1.65 -0.71; H -1.33 1.47 -1.76; H -0.53 2.58 -0.51; C -1.80 1.02 0.31; H -1.85 1.47 1.31; H -2.63 0.35 0.07; C -1.36 -2.82 -2.98; H -0.89 -3.70 -3.45; H -1.63 -2.09 -3.76; H -2.29 -3.12 -2.48; C -0.45 -2.14 -1.97; O -0.96 -1.13 -1.41; C 0.84 -2.67 -1.76; H 1.10 -3.56 -2.34; C 1.82 -2.18 -0.88; C 3.15 -2.89 -0.81; H 3.34 -3.21 0.23; H 3.21 -3.76 -1.47; H 3.95 -2.18 -1.08; O 1.72 -1.16 -0.12; N 0.95 0.95 1.45; H 1.94 0.76 1.58; H 0.63 1.73 2.00; N 0.06 -0.57 2.17; H 0.91 -0.93 2.60; H -0.46 -0.07 2.89"}], "lowest_complexes_found": [{"what": "the reactants' complex", "enthalpy_over_the_free_reactants_at_298_K_kJ_mol": {"ωB97M-V": -155.1, "PW6B95-D3(BJ)": -149.2, "PBE0-D3(BJ)": -157.3, "r²SCAN-D4": -169.4, "range": "20.2 kJ/mol, 13% of their mean size", "signs": "agree"}, "entropy_at_298_K_J_mol_K": -169.3, "parting": ["N–N 1.46 Å, order 1.04"], "forming": ["Rh–N 2.99 Å, order 0.04", "Rh–N 2.05 Å, order 0.54"], "charge_on_the_first_reactants_atoms_e": -0.21}]}], "rates": {"°C": [100, 200, 300, 400], "log10_rate_constant_cm3_per_molecule_and_s": {"ωB97M-V": [-22.2, -20.7, -19.5, -18.7], "PW6B95-D3(BJ)": [-20.9, -19.6, -18.7, -18.0], "PBE0-D3(BJ)": [-20.3, -19.1, -18.3, -17.6], "r²SCAN-D4": [-14.0, -14.0, -14.0, -14.0], "range": [8.2, 6.7, 5.5, 4.7]}, "ωB97M-V_log10_chance_per_collision": [-12.8, -11.3, -10.3, -9.5], "ωB97M-V_limited_at_300_°C_by": "a saddle", "ωB97M-V_tunnelling_factor_at_the_highest_saddle": [3.2, 2.0, 1.6, 1.4]}, "doubts": ["A single product has to lose its energy in collisions, so at a reactor's low pressure the rate can be far lower, or the product may fall apart in another way.", "Some of these results are doubtful; see the notes after them."], "notes_on_the_results": {"doubts": ["The singlet saddle mixes spins (⟨S²⟩ is 0.25 in ωB97M-V, for 0), so one determinant describes it poorly, and nothing was projected out."]}, "run_times": ["search over shapes, conformers and spins, with the learned potential OrbMol-v2, 2 runs (6 to 21 atoms): 16 to 115 s each on 4 vCPUs (AMD EPYC).", "ωB97X-D3(BJ) relaxations and vibrations, and single points in four functionals, in PySCF (21 atoms): 4,312 s on 8 vCPUs (AMD EPYC).", "ωB97X-D3(BJ) relaxations and vibrations, and single points in four functionals, in PySCF (6 atoms): 35 s on 4 vCPUs (AMD EPYC).", "search over shapes, conformers and spins, with the learned potential OrbMol-v2 (27 atoms): 182 s on 16 vCPUs (AMD EPYC).", "ωB97X-D3(BJ) relaxations and vibrations, and single points in four functionals, in PySCF (27 atoms): 6,894 s on 16 vCPUs (AMD EPYC).", "search for a reaction's path, with the learned potential OrbMol-v2, 2 runs (27 atoms): 1,242 to 1,532 s each on 16 vCPUs (AMD EPYC).", "ωB97X-D3(BJ) saddle search and vibrations, and single points in four functionals, in PySCF (27 atoms): 5,870 s on 16 vCPUs (AMD EPYC).", "ωB97X-D3(BJ) relaxation of a complex, its vibrations, and single points in four functionals, in PySCF (27 atoms): 2,513 s on 16 vCPUs (AMD EPYC)."]}